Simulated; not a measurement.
{"property": "nucleation of a metal on a surface: a small cluster, flat against heaped", "metal": "Mn", "atoms": 6, "substrate": "bare C54-TiSi₂(001)", "series": ["Mn clusters on bare C54-TiSi₂(001), by the number of atoms", "Clusters of 6 atoms on bare C54-TiSi₂(001), by the metal", "Clusters of 6 Mn atoms, by the substrate"], "slab": "The slab was cut from the bulk crystal, with 4 atomic layers. The lowest 2 are held at the bulk's places. Its cell has 96 atoms. This four-layer slab takes a slight (2×1) distortion, which is calculated and not a measured one. This clean face is only metastable. ", "method": "Plane-wave PAW DFT, with a dipole correction, a 3×3 k-mesh and 0.15 eV of Gaussian smearing, from which the energies are extrapolated to none. r²SCAN+rVV10 (cutoff 510 eV) chose the structures. RPBE (420 eV) and PBEsol (420 eV) relaxed those again wherever they give a value, with no wider search. All are on r²SCAN+rVV10's lattice. In the DFT code each final energy had a search for lower electronic states with collinear spins, which doesn't try every magnetic order. There is no spin–orbit, zero-point or thermal term, and no vibrations were calculated. The free atom is in each method's lowest state, which needn't be the real atom's.", "search": "The learned potentials PET-MAD-S v1.6.0 and PET-OMat-S v1.0.0 (with D3) and a third one relaxed 550 random, grown and altered starts, and any that split or came within 4.3 Å of its periodic image was dropped. r²SCAN+rVV10 at 450 eV on a 2×2 k-mesh shifted off Γ began to relax 28 of their low structures, and went on with 9, of which 4 had the full settings. A potential also chose some of the relaxations' steps, but every structure here ends on DFT's own forces (at most 0.06 eV/Å, or 0.08 in the other relaxed methods).", "definitions": "A cluster is heaped if an atom sits on top of others, or stands over 1.2 Å above one and clearly further from the slab, so an upright one counts. Any other is called flat, and can be tilted, puckered or even three-dimensional. Either may be a saddle. One under which a bond of the slab has parted counts apart, as reacted. Reactions, alloying and defects weren't searched for. But for their difference, the energies are of the lower of flat and heaped, and a positive binding is a gain.", "known_errors": "This method missed our own marks against measurements. In r²SCAN+rVV10, dimers' binding on metals had a median error of 47% (0.09 eV; always guessing the measured median gives 34%), too strong in 6 of 14, with the right sign in 10 of 11 changes over 0.1 eV. Lone atoms' binding, nearly all on metals, had a median error of 26% (0.53 eV; always guessing the measured median gives 15%), too strong in 21 of 26, with the right sign in 48 of 62 changes over 0.1 eV. Whether the flat cluster of six is the lower gave the observed wetting in 50 of 59 pairs, and wrongly said 'wets' in 9 and 'does not wet' in 0, while guessing that metals alone are wetted gets 50. No nitride, silica or passivated face was among these. A search of twice the effort from another seed, on 25 random pairs of this sort, ended over 0.1 eV lower for 8 of 129 structures and as much higher for 1 (by at most 1.2 eV, or 11% of that one's binding against free atoms). It found 6 forms that the first hadn't, and missed 3. With a denser mesh (and a metal one layer thicker) or a wider sheet, the binding per atom of 12 clusters of four against free atoms moved by at most 0.09 eV (2%). Heaped less flat moved by at most 0.11 eV (10% of its mean size), but for one case whose new search missed the lowest heap, by 2.0 eV.", "doubts": ["Some of these results are doubtful; see the notes after them."], "energies_eV": {"heaped less flat, for the whole cluster (positive if flat is lower)": {"r²SCAN+rVV10": 0.45, "RPBE": 0.24, "PBEsol": -0.04}, "binding per atom, against lone adatoms": {"r²SCAN+rVV10": 0.55, "RPBE": 0.56, "PBEsol": 0.63}, "binding of the last atom, against a lone adatom": {"r²SCAN+rVV10": 0.71, "RPBE": 0.76, "PBEsol": 0.79}, "binding per atom, against free atoms": {"r²SCAN+rVV10": 3.05, "RPBE": 2.72, "PBEsol": 3.71}, "binding against two clusters, of 4 and 2 atoms": {"r²SCAN+rVV10": 0.64, "RPBE": 0.6, "PBEsol": 0.49}, "binding against two clusters, of 3 and 3 atoms": {"r²SCAN+rVV10": 0.32, "RPBE": 0.09, "PBEsol": 0.07}}, "agreement_on_the_sign": {"heaped less flat, for the whole cluster (positive if flat is lower)": "too close to tell, as a value is within 0.05 eV of zero", "binding per atom, against lone adatoms": "all 3 methods agree"}, "reacted_over_the_lowest_intact_in_r²SCAN+rVV10_eV": -2.25, "structures_in_r²SCAN+rVV10": {"surface_cell_ang": [[12.55, 0.0], [-1.76, 12.49]], "flat": {"shape": "planar", "raised_atoms": 0, "distances_between_neighbours_ang": [2.83, 2.83, 2.85, 2.85, 2.99, 2.99, 3.02, 3.02], "each_atom's_nearest_in_the_slab_ang": ["Si 2.42, Si 2.48, Ti 2.61", "Si 2.45, Si 2.51, Ti 2.60", "Si 2.44, Si 2.47, Ti 2.54", "Si 2.42, Si 2.48, Ti 2.62", "Si 2.44, Si 2.47, Ti 2.54", "Si 2.45, Si 2.51, Ti 2.60"], "heights_over_the_clean_slab's_highest_atom_but_H_ang": [1.83, 1.85, 1.73, 1.83, 1.73, 1.85], "largest_move_of_a_slab_atom_but_H_ang": 0.28, "bader_charge_e": 0.66, "atoms'_Hirshfeld_moments_muB": [4.0, 4.0, 4.1, 4.0, 4.1, 4.0], "moment_of_the_cell_muB": 19.0, "work_function_eV": 3.66, "binding_within_the_cluster_lifted_off_and_frozen_eV": 5.23, "binding_of_that_frozen_cluster_to_the_slab_eV": 13.05, "distance_to_its_periodic_image_ang": 5.7, "atoms_from_its_middle_ang": ["Mn 0.85 1.81 0.03", "Mn 1.82 -0.87 0.05", "Mn 3.81 1.39 -0.07", "Mn -0.85 -1.81 0.03", "Mn -3.81 -1.39 -0.07", "Mn -1.82 0.87 0.05"], "nearest_slab_atoms_ang": ["Si 0.47 -1.33 -1.95", "Si -0.47 1.33 -1.95", "Si -4.03 -3.09 -1.81", "Si 4.03 3.09 -1.81", "Si 5.02 0.13 -1.81", "Si -5.02 -0.13 -1.81", "Si -1.43 -3.41 -1.77", "Si 1.43 3.41 -1.77", "Si 3.25 -1.95 -1.71", "Si -3.25 1.95 -1.71", "Ti 2.21 0.75 -1.94", "Ti -2.21 -0.75 -1.94"]}, "heaped": {"shape": "three-dimensional", "raised_atoms": 1, "distances_between_neighbours_ang": [2.58, 2.61, 2.62, 2.7, 2.79, 2.82, 3.0, 3.0, 3.06, 3.11], "each_atom's_nearest_in_the_slab_ang": ["Si 2.45, Si 2.48", "Si 2.42, Si 2.52, Ti 2.77", "Si 2.45, Si 2.49, Ti 2.64", "Si 2.45, Si 2.47, Ti 2.55", "Si 3.89", "Si 2.43, Si 2.46, Ti 2.68"], "heights_over_the_clean_slab's_highest_atom_but_H_ang": [1.95, 1.93, 1.85, 1.76, 3.54, 1.81], "largest_move_of_a_slab_atom_but_H_ang": 0.27, "bader_charge_e": 0.63, "atoms'_Hirshfeld_moments_muB": [-4.2, 4.1, 3.9, 4.0, -4.5, 3.8], "moment_of_the_cell_muB": 3.8, "work_function_eV": 3.81, "binding_within_the_cluster_lifted_off_and_frozen_eV": 6.55, "binding_of_that_frozen_cluster_to_the_slab_eV": 11.26, "distance_to_its_periodic_image_ang": 7.0, "atoms_from_its_middle_ang": ["Mn -2.50 0.78 -0.19", "Mn -1.46 -2.03 -0.21", "Mn 1.26 -1.26 -0.29", "Mn 3.08 1.12 -0.38", "Mn -0.44 -0.23 1.40", "Mn 0.06 1.62 -0.33"], "nearest_slab_atoms_ang": ["Si -0.25 -1.56 -2.25", "Si -1.22 0.93 -2.27", "Si 2.58 -2.24 -2.11", "Si 3.35 2.81 -2.13", "Si 0.77 3.12 -2.13", "Si 4.33 -0.16 -2.09", "Si -3.91 1.60 -2.06", "Si -2.12 -3.59 -2.06", "Ti 1.50 0.47 -2.27", "Ti -3.03 -1.06 -2.27", "Ti -1.97 3.54 -2.13"]}, "reacted": {"shape": "three-dimensional", "distances_between_neighbours_ang": [2.47, 2.49, 2.51, 2.59, 2.69, 2.7, 2.7, 2.72, 2.74, 3.26], "each_atom's_nearest_in_the_slab_ang": ["Si 2.36, Si 2.36, Si 2.42, Si 2.43, Ti 2.53", "Si 2.65, Ti 2.68, Si 2.72, Si 2.77", "Si 2.31, Si 2.42", "Si 2.48, Si 2.49, Ti 2.70", "Si 2.61, Si 2.61, Ti 2.61", "Si 2.33, Si 2.34, Si 2.38, Si 2.38, Ti 2.64, Ti 2.66"], "heights_over_the_clean_slab's_highest_atom_but_H_ang": [-0.33, 2.0, 1.11, 1.87, 1.93, -0.35], "slab_bonds_parted": {"Si–Si": 9, "Si–Ti": 4}, "largest_move_of_a_slab_atom_but_H_ang": 1.67, "bader_charge_e": 0.49, "atoms'_Hirshfeld_moments_muB": [2.7, 4.2, -3.3, 4.2, -4.0, -1.2], "moment_of_the_cell_muB": 2.2, "work_function_eV": 4.04, "distance_to_its_periodic_image_ang": 8.7, "atoms_from_its_middle_ang": ["Mn 1.83 1.64 -1.37", "Mn -1.79 1.05 0.97", "Mn -1.12 -1.15 0.07", "Mn 0.74 -2.79 0.83", "Mn 0.88 0.47 0.89", "Mn -0.53 0.78 -1.39"], "nearest_slab_atoms_ang": ["Si -0.83 -3.14 -1.06", "Si -1.82 1.20 -3.27", "Si 0.85 0.46 -3.25", "Si 2.77 2.76 -3.21", "Si 3.32 0.38 -0.04", "Si -2.78 0.02 -1.26", "Si 0.05 2.72 -0.13", "Si 2.50 -3.61 -0.70", "Ti 2.23 4.11 -1.03", "Ti 1.36 -1.08 -1.16", "Ti -2.41 2.61 -1.13", "Si -4.40 1.23 0.03", "Ti 3.51 0.11 -3.11", "Ti -3.40 -2.45 -1.08", "Ti -0.99 -1.46 -3.13", "Ti -0.01 3.16 -3.09", "Ti 0.43 -5.33 -1.14"]}}, "lone_adatom": {"binding_against_the_free_atom_eV": {"r²SCAN+rVV10": 2.49, "RPBE": 2.16, "PBEsol": 3.08}, "in_r²SCAN+rVV10": {"each_atom's_nearest_in_the_slab_ang": ["Si 2.40, Si 2.40"], "heights_over_the_clean_slab's_highest_atom_but_H_ang": [1.87], "largest_move_of_a_slab_atom_but_H_ang": 0.2, "bader_charge_e": 0.16, "atoms'_Hirshfeld_moments_muB": [4.4], "moment_of_the_cell_muB": 2.2, "work_function_eV": 3.8}}, "free_atom's_unpaired_electrons": {"r²SCAN+rVV10": 5.0, "RPBE": 5.0, "PBEsol": 5.0}, "clean_slab_in_r²SCAN+rVV10": {"work_function_eV": 3.84}, "other_runs": "Those of the lone adatom, the clean slab and the other references are in this pair's record of two atoms, and each smaller cluster's in its own.", "notes_on_the_results": {"doubts": ["With 1, 2, 3, 4, 5 and 6 Mn a reacted structure lies lower in r²SCAN+rVV10, so the intact ones that the energies use are only metastable.", "The program questioned the state or energy of the heaped cluster in r²SCAN+rVV10 (unconfirmed_state)."]}, "run_times": ["relaxations with a learned potential, and not DFT, 5 runs (102 atoms): 1 to 30 s each on one shared H100.", "search for a cluster's structures on the learned potential PET-MAD-S v1.6.0 (102 atoms): 1,096 s on 8 vCPUs (Intel Xeon).", "search for a cluster's structures on the learned potential PET-OMat-S v1.0.0 (102 atoms): 403 s on 8 vCPUs (Intel Xeon).", "r²SCAN+rVV10 points of a first look at a cluster, in the DFT code, 14 runs (102 atoms): 18 to 25 s each on one H100.", "r²SCAN+rVV10 points of a first look at a cluster (first steps chosen on PET-MAD-S v1.6.0, corrected to them), in the DFT code, 7 runs (102 atoms): 27 to 43 s each on one H100.", "r²SCAN+rVV10 points of a first look at a cluster (first steps chosen on PET-OMat-S v1.0.0, corrected to them), in the DFT code, 7 runs (102 atoms): 25 to 34 s each on one H100.", "r²SCAN+rVV10 points that relax a cluster, in the DFT code, 7 runs (102 atoms): 11 to 23 s each on one H100.", "r²SCAN+rVV10 points that relax a cluster (first steps chosen on PET-OMat-S v1.0.0, corrected to them), in the DFT code (102 atoms): 43 s on one H100.", "r²SCAN+rVV10 points that relax a cluster (first steps chosen on PET-MAD-S v1.6.0, corrected to them), in the DFT code (102 atoms): 70 s on one H100.", "r²SCAN+rVV10 points that relax a cluster, with the search for lower states, in the DFT code, 3 runs (102 atoms): 52 to 233 s each on one H100.", "r²SCAN+rVV10 points that relax a cluster, with the search for lower states (first steps chosen on PET-MAD-S v1.6.0, corrected to them), in the DFT code (102 atoms): 132 s on one H100.", "RPBE points that relax a cluster, with the search for lower states, in the DFT code, 2 runs (102 atoms): 47 to 119 s each on one H100.", "PBEsol points that relax a cluster, with the search for lower states, in the DFT code, 2 runs (102 atoms): 75 to 88 s each on one H100.", "r²SCAN+rVV10 single points of a cluster lifted off its slab, with the search for lower states, in the DFT code, 2 runs (6 atoms): 18 to 32 s each on one H100."]}